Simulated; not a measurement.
{"title": "Ordered monolayers of R–COOH (R = ethyl) on bare AlN(10-10)", "method": "Plane-wave PAW DFT in VASP 6.6.1, at 0 K with no vibrations. rev-vdW-DF2 relaxed the structures, and r²SCAN+rVV10, optB88-vdW and BEEF-vdW are single points on those. The three vdW-DFs use VASP's recommended PAW datasets at 500 eV, and r²SCAN+rVV10 harder ones at 600 eV. The single points have real-space projectors, a dipole correction and on a metal a finer mesh of k-points than the relaxations. Smearing is Gaussian, of 0.15 eV on a metal and otherwise 0.03, and energies are extrapolated to none. At each density, rigid molecules with extended chains were packed from random starts, the learned potential PET-MAD-S with D3 relaxed and varied the best of those, and DFT relaxed the lowest few. The free molecule is the lowest of up to four conformers, with its chain extended. A second search on the potential began from the lowest arrangements of the heads and their protons that it had found with ethyl tails.", "known_errors": "This kind of calculation missed our marks against measured monolayers, each of which was compared at its measured density, or else at the one with the lowest energy per molecule. For 33 layers the change of work function was off by 0.5 to 0.6 eV (69 to 87%, by the functional), mostly too negative, which is about as poor as guessing one value. Only 8 of those were measured from a clean face, and there rev-vdW-DF2 was off by 0.4 eV (56%). The tilts of 22 were off by 23° (109%), mostly too large. The thicknesses of 13 were off by 18%, and the densities of 18 by 19%, both mostly too small. The energies are unchecked. A second, harder search of 55 random layers found a packing over 0.1 eV lower for 3 of them, by up to 0.3 eV (16%). It moved their changes of work function, which depend strongly on the packing, by about 0.14 eV (12%) on average, and by up to 1.6 eV. Finer k-points moved 16 layers' energies by at most 0.02 eV (0.3% on average). The layer is a perfect crystal with at most three molecules in its cell, on a flat face. So small a cell can space the heads unevenly, which overstates a layer's crowding. A real layer has disordered chains, domains and pinholes, and may rebuild the face, as thiolates do on Cu, Ag and Au by binding adatoms. The search started from the stated form of the head, with acidic protons free to move, so another form may be lower. No barrier to forming the layer, or to its falling apart, was calculated. The energies leave out the entropy that a gas loses on binding, and any solvent, so they don't by themselves say which density forms. ", "face": {"name": "bare AlN(10-10)", "made": "The slab was cut from the bulk crystal, with 4 bilayers and a bare, relaxed back. The lowest 2 are held. It keeps the lattice constants of r²SCAN+rVV10, and was relaxed again in each layer's own cell."}, "molecule": {"formula": "C₃H₆O₂", "smiles": "OC(=O)CC", "R": "ethyl"}, "equation": "R–COOH → RCOO* + H*", "notation": "* marks what is on the face, and a negative energy is downhill from the clean face and the gas. The H* is on one of the face's anions. A tilt is from the face's normal, and the thickness runs from the clean face's highest atom to each molecule's highest, both other than H, and is averaged over the cell's molecules. The change of work function is that of the vacuum level over the face, against that under the slab. It leaves out band bending.", "layers": [{"molecules_per_nm²": 4.32, "area_per_molecule_Å²": 23.2, "molecules_in_the_cell": 2, "k_points": "2×3", "energy_of_the_equation_per_molecule_eV": {"rev-vdW-DF2": -4.12, "r²SCAN+rVV10": -4.37, "optB88-vdW": -4.33, "BEEF-vdW": -3.95}, "energy_per_area_in_rev-vdW-DF2_eV_per_nm²": -17.8, "change_of_work_function_eV": {"rev-vdW-DF2": -0.9, "r²SCAN+rVV10": -0.88, "optB88-vdW": -0.89, "BEEF-vdW": -0.76}, "thickness_Å": 4.3, "each_molecule's_bonds_to_the_face_Å": ["O–Al 1.85, O–Al 1.87", "O–Al 1.80"], "packings_relaxed_with_the_potential": 454, "DFT's_other_packings_above_it_eV_per_molecule": [0.03, 0.07]}, {"molecules_per_nm²": 3.24, "area_per_molecule_Å²": 30.9, "molecules_in_the_cell": 1, "k_points": "3×3", "energy_of_the_equation_per_molecule_eV": {"rev-vdW-DF2": -4.65, "r²SCAN+rVV10": -4.94, "optB88-vdW": -4.84, "BEEF-vdW": -4.43}, "energy_per_area_in_rev-vdW-DF2_eV_per_nm²": -15.1, "change_of_work_function_eV": {"rev-vdW-DF2": -1.87, "r²SCAN+rVV10": -1.88, "optB88-vdW": -1.87, "BEEF-vdW": -1.77}, "thickness_Å": 3.7, "each_molecule's_bonds_to_the_face_Å": ["O–Al 1.86, O–Al 1.90"], "packings_relaxed_with_the_potential": 182, "DFT's_other_packings_above_it_eV_per_molecule": [0.01, 0.06]}, {"molecules_per_nm²": 2.59, "area_per_molecule_Å²": 38.6, "molecules_in_the_cell": 2, "k_points": "2×3", "energy_of_the_equation_per_molecule_eV": {"rev-vdW-DF2": -4.65, "r²SCAN+rVV10": -4.95, "optB88-vdW": -4.83, "BEEF-vdW": -4.43}, "energy_per_area_in_rev-vdW-DF2_eV_per_nm²": -12.0, "change_of_work_function_eV": {"rev-vdW-DF2": -1.63, "r²SCAN+rVV10": -1.65, "optB88-vdW": -1.63, "BEEF-vdW": -1.54}, "thickness_Å": 3.9, "each_molecule's_bonds_to_the_face_Å": ["O–Al 1.86, O–Al 1.90", "O–Al 1.86, O–Al 1.90"], "packings_relaxed_with_the_potential": 413, "DFT's_other_packings_above_it_eV_per_molecule": [0.02, 0.04]}], "between_the_densities": {"molecules_per_nm²_with_the_lowest_energy_per_molecule": {"rev-vdW-DF2": 2.59, "r²SCAN+rVV10": 2.59, "optB88-vdW": 3.24, "BEEF-vdW": 3.24}, "one_density_is_within_0.05_eV_of_the_lowest_in_every_method": true, "energy_of_each_added_molecule_eV": {"from 2.59 to 3.24 per nm²": {"rev-vdW-DF2": -4.6, "r²SCAN+rVV10": -4.9, "optB88-vdW": -4.9, "BEEF-vdW": -4.4}, "from 3.24 to 4.32 per nm²": {"rev-vdW-DF2": -2.5, "r²SCAN+rVV10": -2.7, "optB88-vdW": -2.8, "BEEF-vdW": -2.5}}, "note": "An added molecule's energy is a small difference between two layers, which magnifies their errors several times."}, "structure_of_one_layer": {"molecules_per_nm²": 4.32, "cell_Å": [[-7.818, 1.462, 0.0], [-0.395, -5.849, 0.0], [0.0, 0.0, 30.0]], "atoms_Å": ["Al -1.43 -0.61 1.20 held", "N -2.65 -4.92 1.00 held", "Al -1.56 -3.67 1.76 held", "N -2.45 -2.00 1.84 held", "Al -0.40 -5.83 3.68 held", "N -1.29 -4.17 3.64 held", "Al -0.20 -2.92 4.51 held", "N -1.09 -1.24 4.53 held", "Al -6.85 -3.65 6.35", "N -7.75 -1.97 6.33", "Al -1.56 -3.65 7.24", "N -2.46 -1.97 7.25", "Al -7.77 1.49 9.06", "N -1.29 -4.16 9.07", "Al -0.14 -2.94 9.91", "N -3.83 -2.72 9.90", "Al -6.91 -3.54 1.20 held", "N -7.73 -1.99 1.00 held", "Al -6.64 -0.75 1.76 held", "N -7.53 0.93 1.84 held", "Al -5.49 -2.90 3.68 held", "N -6.37 -1.24 3.64 held", "Al -5.28 0.00 4.51 held", "N -6.57 -4.17 4.53 held", "Al -4.11 -2.18 6.34", "N -5.00 -0.50 6.33", "Al -6.65 -0.71 7.21", "N -7.56 0.96 7.23", "Al -5.52 -2.93 9.05", "N -6.36 -1.24 8.99", "Al -5.37 0.08 9.89", "N -1.08 -1.28 9.90", "Al -4.17 -2.07 1.20 held", "N -4.99 -0.53 1.00 held", "Al -3.90 0.72 1.76 held", "N -5.19 -3.46 1.84 held", "Al -2.75 -1.44 3.68 held", "N -3.64 0.22 3.64 held", "Al -2.94 -4.38 4.51 held", "N -3.83 -2.71 4.53 held", "Al -1.38 -0.72 6.34", "N -2.67 -4.89 6.34", "Al -4.32 -5.11 7.25", "N -5.19 -3.43 7.24", "Al -2.75 -1.45 9.04", "N -3.65 0.21 9.09", "Al -2.94 -4.38 9.93", "N -6.57 -4.15 9.89", "O -5.40 -0.63 11.62", "C -6.34 -1.26 12.23", "O -7.45 -1.61 11.69", "C -6.11 -1.66 13.66", "C -5.07 -0.80 14.38", "H -5.77 -2.71 13.62", "H -7.09 -1.66 14.17", "H -4.99 -1.11 15.43", "H -4.09 -0.92 13.91", "H -5.35 0.27 14.36", "O -2.20 0.95 11.63", "C -2.28 1.64 12.75", "O -2.86 2.73 12.85", "C -1.60 1.00 13.95", "C -0.75 -0.23 13.65", "H -2.41 0.75 14.67", "H -1.01 1.79 14.43", "H -0.25 -0.58 14.57", "H -1.36 -1.06 13.27", "H 0.03 0.00 12.91", "H -3.95 -2.49 10.90", "H -1.23 -0.95 10.87"]}, "run_times": ["rev-vdW-DF2 relaxation of a molecule in VASP, with the learned potential PET-MAD-S choosing the steps, 2 runs (11 atoms): 170 to 171 s each on 32 vCPUs (AMD EPYC, Intel Xeon).", "single points of a molecule in VASP, in rev-vdW-DF2, optB88-vdW, BEEF-vdW (11 atoms): 216 s on 32 vCPUs (AMD EPYC).", "single points of a molecule in VASP, in r²SCAN+rVV10 (11 atoms): 245 s on 32 vCPUs (AMD EPYC).", "search over packings with the learned potential PET-MAD-S and D3, 10 runs (70 to 102 atoms): 342 to 1,142 s each on 32 vCPUs (AMD EPYC, Intel Xeon).", "rev-vdW-DF2 relaxation in VASP, with the learned potential PET-MAD-S choosing the steps, 9 runs (70 to 102 atoms): 170 to 652 s each on 32 vCPUs (AMD EPYC, Intel Xeon).", "rev-vdW-DF2 relaxation in VASP, with the learned potential PET-MAD-S choosing the steps, 9 runs (32 to 48 atoms): 187 to 357 s each on 16 vCPUs (AMD EPYC, Intel Xeon).", "single points in VASP, in rev-vdW-DF2, optB88-vdW, BEEF-vdW, 3 runs (70 to 102 atoms): 216 to 683 s each on 32 vCPUs (AMD EPYC).", "single points in VASP, in r²SCAN+rVV10, 6 runs (32 to 102 atoms): 194 to 883 s each on 32 vCPUs (AMD EPYC, Intel Xeon).", "single points in VASP, in rev-vdW-DF2, with spin, 2 runs (70 to 102 atoms): 199 to 587 s each on 32 vCPUs (AMD EPYC).", "single points in VASP, in rev-vdW-DF2, optB88-vdW, BEEF-vdW, 3 runs (32 to 48 atoms): 171 to 502 s each on 16 vCPUs (AMD EPYC, Intel Xeon).", "search over packings with the learned potential PET-MAD-S and D3, 5 runs (43 atoms): 218 to 336 s each on 16 vCPUs (AMD EPYC, Intel Xeon).", "single points in VASP, in rev-vdW-DF2, with spin (43 atoms): 296 s on 16 vCPUs (AMD EPYC)."]}